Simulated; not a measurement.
{"formula": "Mg5Al9", "space_group": "R-3m", "property": "orbital make-up of the electronic states", "method": {"name": "r²SCAN, with Löwdin's projections of the states", "program": "our DFT code", "known_error": "In our tests on 61 crystals, our DFT code and VASP agreed within 0.05 eV on a centre and 1 point on a share nine times in ten, but another choice of orbitals often changes a share by 10 to 60% of itself, and typically moves a centre by 0.1 eV, or by 0.3 for an early metal's d and 0.7 for a metal's p."}, "notes": ["Our DFT code projects the states on free atoms' orbitals, made orthogonal by Löwdin's method, and our own script averages over energy, so counts and shares are approximate.", "A shell's centre is the mean energy of the middle 80% of its filled states, over all its element's atoms, and its marks are the means around their 10% and 90% points. Its count includes its share of the bonds, so a formally empty shell has one too.", "Energies are from the Fermi level, and states are counted down to −17 eV. A shell may have gaps between its marks, so its centre is a mean and needn't be a level. Weight in a distant band can pull a mark far out, and the centre too.", "Densities of states are of both spins, and are converged to about 5%, except beside narrow peaks and in dips. Those at the Fermi level are averaged over about 0.1 eV, so beside a steep edge they take in its tail."], "caution": "Some of these results are doubtful; see the notes after them.", "structure": {"cell": {"a": 5.349, "c": 32.26}, "sites": [["Mg", "3a", 0, 0, 0], ["Mg", "6c", 0, 0, 0.1827], ["Mg", "6c", 0, 0, 0.2779], ["Al", "3b", 0, 0, 0.5], ["Al", "6c", 0, 0, 0.3627], ["Al", "18h", 0.1636, 0.8364, 0.0979]], "relaxed_in": "r²SCAN", "starting_structure": "a guess, made by putting other elements into another crystal's structure, and relaxing or resizing it with learned potentials"}, "values": {"filled_shells": {"Al 3p": {"electrons_per_atom": 2.6, "centre_eV": -3.68, "lower_mark_eV": -7.6, "upper_mark_eV": -0.8}}, "states_at_the_fermi_level_per_eV_per_atom": 0.38, "mean_states_per_eV_per_atom_in_ranges_from_the_fermi_level": {"−1.5 to 0 eV": 0.37, "−0.3 to 0 eV": 0.4, "0 to 0.3 eV": 0.37, "0 to 1.5 eV": 0.4}, "shares_at_the_fermi_level_percent": {"Al 3p": 53, "the rest": 47}, "states_at_the_fermi_level_per_eV_per_atom_of_its_element": {"Al 3p": 0.32}}, "ground_state": {"method": "r²SCAN", "program": "our DFT code", "energy_above_hull_meV_per_atom": 56, "magnetic_order": "none"}, "notes_on_the_results": {"notes": ["Within 1.5 eV of the Fermi level the density of states, per eV and atom and averaged over about 0.1 eV, is highest (0.45) at the upper end of that range. Within 1.5 eV of the Fermi level it is lowest (0.30) at −1.10 eV.", "The rest of the states lies in shells that aren't named, such as most elements' outer s, or in no orbital, as between the atoms. At the Fermi level it is so large that the named shells are a poor description. Most metals' empty p shells aren't projected on, so their neighbours' counts and shares take in part of that weight."]}, "run_times": {"this_property": ["Our DFT code, r²SCAN single point with density of states (14 atoms, 8×8×8 k-mesh, 14×14×14 k-mesh for the density of states): 25 s on 16 vCPUs (AMD EPYC)."]}}